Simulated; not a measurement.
{"reaction": "Rh(Me-amd)(CO)2 + O → Rh(CH3NC(CH2)NCH3)(CO)2 + OH", "what": "Abstraction in the gas: O takes H from C.", "abbreviations": {"Me-amd": "N,N'-dimethylacetamidinate, C4H9N2"}, "about": "One reaction of two uncharged molecules in the gas. The first is a precursor for atomic layer or chemical vapour deposition, a fragment of one or the product of its earlier exchanges, and the other a co-reactant, etchant, by-product or radical that it may meet. Such reactions run where doses overlap, and are only analogues of those on a surface. The reaction was listed by rule, so the same pair may react faster in another way, and its molecules may never have been made. Each is taken as a monomer, though some, such as BH3 and many of Al's, dimerise. Formulas show which atoms are joined, and no multiple bonds.", "method": {"program": "PySCF 2.15.1, in Gaussian basis sets with density fitting. Elements beyond Kr have scalar-relativistic core potentials, and lighter ones no relativity.", "search": "The learned potential OrbMol-v2 searched each molecule's shapes, conformers and spins. It sought the path from random guesses with the bonds half made, and by drawing the free molecules together, and followed each saddle down on both sides. Isomers of one complex are taken to interconvert freely.", "structures": "The lowest few forms of each molecule and the lowest path's saddles were relaxed in ωB97X-D3(BJ), in def2-TZVP with def2-SVP on C and H. So were that path's intermediates, and the reactants' complex and the deepest one where the potential binds them by over 34 kJ/mol, in one whole spin. That functional also gave the harmonic vibrations (by finite differences), the dipoles, the Mayer bond orders and the Hirshfeld charges, whose free atoms are spherical, spin-restricted Hartree–Fock ones.", "energies": "Single points on those structures in def2-TZVPD, with no counterpoise correction. ωB97M-V is the main method, and each molecule has the spin that is lowest in it. Open shells are unrestricted, and so is a singlet saddle, pair's complex or molecule with a partly filled d shell, where ωB97X-D3(BJ) finds that lower. Those states were tested for stability only in that functional, from which the others start. The d⁰ molecules of Cr, Ru and Os were tested too, unless a doubt says otherwise, but are taken as open shells only where all four functionals prefer that by 8 kJ/mol or more, since exact exchange favours it. Other singlet molecules are restricted and untested. r²SCAN has no exact exchange, and usually puts barriers too low. Spin–orbit coupling is left out, but for the levels of free O, OH and halogen atoms, which are from separate first-order PBE0 runs in our DFT code.", "thermal_terms": "Ideal gases at 1 bar, of rigid rotors with unscaled harmonic vibrations, each in one conformer. The entropy of modes under about 100 cm⁻¹ is damped by Grimme's formula. All the methods share these terms.", "rates": "Transition-state theory from the free reactants over each saddle, with Eckart's tunnelling. That is in series with their meeting, as hard spheres 5 Å across, and with the products' parting, by detailed balance with such a meeting (or for a single product, with its falling apart at kT/h). They're forward rates, in the limit of high pressure, with any complex in a steady state. An error of 10 kJ/mol changes one eightfold at 300 °C. The shared entropies' error can be tenfold too, and isn't in the spread."}, "known_errors": ["Against measurements on small molecules, ωB97M-V missed three of our five marks. Its reaction enthalpies are off by 7 kJ/mol on average (8%) in 27 cases with no transition metal, which passed, and by 20 (24%) in 14 with one, which missed. Its 16 rates of abstraction are off threefold on average, which passed. Its 12 other rates are off twentyfold, and their changes between like cases by 106%, which missed. The worst are its only two of transition metals: Ti(NMe2)4 with NH3 is ten million times too slow, for no known reason, and Fe(CO)4 with H2, which changes spin, 20,000 times too fast. Its 20 activation energies are off by 7 kJ/mol (42%), which missed. In that order CCSD(T), which lacks that Ti case, is off by 6%, 16%, elevenfold, eightfold and 21%. Four more cases have no calculated rate. Nearly all the rates are of silanes and germanes, and none is of Mo, W, Ru, Rh or Ir, nor of an exchange between centres, a silylation, an addition to an oxo or a transfer of O.", "In 47 random cases with a rate, most of them small, a separate search from other random starts gave one over ten times higher in 1 (2%), by 300,000 times, and over ten times lower in 2.", "DFT refines only the potential's lowest saddle for a stage, unless that fails. "], "molecules": {"Rh(Me-amd)(CO)2": {"spin": "singlet", "reacting_bonds": ["C–H 1.10 Å, order 0.94"], "charges_e": ["Rh +0.22", "C -0.10"], "dipole_D": 3.68, "symmetry_number": 1}, "O": {"spin": "triplet", "dipole_D": 0.0, "symmetry_number": 1}, "Rh(CH3NC(CH2)NCH3)(CO)2": {"spin": "doublet", "charges_e": ["Rh +0.22"], "dipole_D": 3.53, "symmetry_number": 1}, "OH": {"spin": "doublet", "reacting_bonds": ["O–H 0.98 Å, order 0.99"], "charges_e": ["O -0.17"], "dipole_D": 1.75, "symmetry_number": 1}}, "reaction_enthalpy_at_298_K_kJ_mol": {"ωB97M-V": -25.3, "PW6B95-D3(BJ)": -29.6, "PBE0-D3(BJ)": -35.2, "r²SCAN-D4": -57.2, "range": "31.9 kJ/mol, 87% of their mean size", "signs": "agree"}, "of_which_zero_point_kJ_mol": -13.6, "reaction_entropy_at_298_K_J_mol_K": 20.6, "ωB97M-V_reaction_free_energy_at_1_bar_kJ_mol": {"100 °C": -33.4, "200 °C": -36.2, "300 °C": -39.2, "400 °C": -42.4}, "paths": [{"whole_spin": "triplet", "tries": 176, "path": "The lowest found. A lower one may exist.", "stages": [{"saddle_between": "the reactants' complex and the products' complex, by descents on the potential, whose saddle is like this one", "imaginary_mode_cm-1": "1911i", "enthalpy_over_the_free_reactants_at_298_K_kJ_mol": {"ωB97M-V": -30.5, "PW6B95-D3(BJ)": -36.1, "PBE0-D3(BJ)": -35.7, "r²SCAN-D4": -79.1, "range": "48.6 kJ/mol, 107% of their mean size", "signs": "agree"}, "of_which_zero_point_kJ_mol": -9.1, "entropy_at_298_K_J_mol_K": -162.4, "parting": ["C–H 1.36 Å, order 0.50"], "forming": ["O–H 1.19 Å, order 0.49"], "other_bonds_between_the_two": ["Rh–O 2.23 Å, order 0.61"], "charge_on_the_first_reactants_atoms_e": 0.33, "spin_on_them": 1.14, "structure_Å": "Rh 0.00 0.00 0.00; C 1.33 -1.15 2.57; H 1.80 -2.05 2.15; H 2.04 -0.31 2.49; H 1.13 -1.35 3.63; N 0.08 -0.91 1.85; C -0.66 0.16 2.17; C -0.19 1.22 3.07; H 0.58 1.77 2.09; H 0.50 0.93 3.87; H -0.91 1.99 3.36; N -1.61 0.37 1.24; C -2.35 1.62 1.24; H -2.94 1.72 2.16; H -1.69 2.50 1.14; H -3.06 1.61 0.39; C -0.52 1.01 -1.55; O -0.84 1.67 -2.42; C 1.65 -0.62 -0.76; O 2.66 -0.97 -1.15; O 0.97 1.76 0.96"}], "lowest_complexes_found": [{"what": "the products' complex", "enthalpy_over_the_free_reactants_at_298_K_kJ_mol": {"ωB97M-V": -125.6, "PW6B95-D3(BJ)": -122.4, "PBE0-D3(BJ)": -126.3, "r²SCAN-D4": -168.9, "range": "46.5 kJ/mol, 34% of their mean size", "signs": "agree"}, "entropy_at_298_K_J_mol_K": -119.6, "parting": ["C–H 4.56 Å, order 0.00"], "forming": ["O–H 0.96 Å, order 0.97"], "other_bonds_between_the_two": ["Rh–O 2.14 Å, order 0.84"], "charge_on_the_first_reactants_atoms_e": 0.45, "spin_on_them": 1.73}, {"what": "the reactants' complex", "enthalpy_over_the_free_reactants_at_298_K_kJ_mol": {"ωB97M-V": -100.1, "PW6B95-D3(BJ)": -97.2, "PBE0-D3(BJ)": -97.7, "r²SCAN-D4": -130.9, "range": "33.7 kJ/mol, 32% of their mean size", "signs": "agree"}, "entropy_at_298_K_J_mol_K": -127.6, "parting": ["C–H 1.10 Å, order 0.93"], "forming": ["O–H 3.25 Å, order 0.00"], "other_bonds_between_the_two": ["Rh–O 2.10 Å, order 0.81"], "charge_on_the_first_reactants_atoms_e": 0.34, "spin_on_them": 0.75}]}], "rates": {"°C": [100, 200, 300, 400], "log10_rate_constant_cm3_per_molecule_and_s": {"ωB97M-V": [-10.6, -11.1, -11.5, -11.7], "PW6B95-D3(BJ)": [-9.9, -10.5, -11.0, -11.3], "PBE0-D3(BJ)": [-9.9, -10.6, -11.0, -11.3], "r²SCAN-D4": [-9.2, -9.2, -9.2, -9.1], "range": [1.4, 1.9, 2.3, 2.6]}, "ωB97M-V_log10_chance_per_collision": [-1.3, -2.0, -2.3, -2.6], "ωB97M-V_limited_at_300_°C_by": "a saddle", "ωB97M-V_tunnelling_factor_at_the_highest_saddle": [1.0, 1.0, 1.0, 1.0]}, "doubts": ["Some of these results are doubtful; see the notes after them."], "notes_on_the_results": {"doubts": ["Its highest saddle lies below the free reactants in electronic energy, where transition-state theory overstates the rate. No barrier was sought on the way into the complex before it."]}, "run_times": ["search over shapes, conformers and spins, with the learned potential OrbMol-v2, 3 runs (2 to 20 atoms): 9 to 133 s each on 4 vCPUs (AMD EPYC, Intel Xeon).", "ωB97X-D3(BJ) relaxations and vibrations, and single points in four functionals, in PySCF (20 atoms): 1,319 s on 16 vCPUs (AMD EPYC).", "ωB97X-D3(BJ) relaxations and vibrations, and single points in four functionals, in PySCF, 2 runs (1 to 2 atoms): 5 to 7 s each on 4 vCPUs (AMD EPYC).", "ωB97X-D3(BJ) relaxations and vibrations, and single points in four functionals, in PySCF (19 atoms): 3,974 s on 8 vCPUs (AMD EPYC).", "search for a reaction's path, with the learned potential OrbMol-v2, 2 runs (21 atoms): 431 to 678 s each on 16 vCPUs (AMD EPYC, Intel Xeon).", "ωB97X-D3(BJ) saddle search and vibrations, and single points in four functionals, in PySCF (21 atoms): 3,483 s on 16 vCPUs (AMD EPYC).", "ωB97X-D3(BJ) relaxation of a complex, its vibrations, and single points in four functionals, in PySCF, 2 runs (21 atoms): 3,135 to 5,197 s each on 16 vCPUs (AMD EPYC)."]}